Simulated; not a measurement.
{"reaction": "Al(C2H5)(NH2)2 + NH3 → Al(NH2)3 + C2H6", "what": "Protolysis in the gas: the NH2 of NH3 takes the place of C2H5 on Al, and that leaves with its H.", "about": "One reaction of two uncharged molecules in the gas. The first is a precursor for atomic layer or chemical vapour deposition, a fragment of one or the product of its earlier exchanges, and the other a co-reactant, etchant, by-product or radical that it may meet. Such reactions run where doses overlap, and are only analogues of those on a surface. The reaction was listed by rule, so the same pair may react faster in another way, and its molecules may never have been made. Each is taken as a monomer, though some, such as BH3 and many of Al's, dimerise. Formulas show which atoms are joined, and no multiple bonds.", "method": {"program": "PySCF 2.15.1, in Gaussian basis sets with density fitting. Elements beyond Kr have scalar-relativistic core potentials, and lighter ones no relativity.", "search": "The learned potential OrbMol-v2 searched each molecule's shapes, conformers and spins. It sought the path from random guesses with the bonds half made, and by drawing the free molecules together, and followed each saddle down on both sides. Isomers of one complex are taken to interconvert freely.", "structures": "The lowest few forms of each molecule and the lowest path's saddles were relaxed in ωB97X-D3(BJ), in def2-TZVP with def2-SVP on C and H. So were that path's intermediates, and the reactants' complex and the deepest one where the potential binds them by over 34 kJ/mol, in one whole spin. That functional also gave the harmonic vibrations (by finite differences), the dipoles, the Mayer bond orders and the Hirshfeld charges, whose free atoms are spherical, spin-restricted Hartree–Fock ones.", "energies": "Single points on those structures in def2-TZVPD, with no counterpoise correction. ωB97M-V is the main method, and each molecule has the spin that is lowest in it. Open shells are unrestricted, and so is a singlet saddle, pair's complex or molecule with a partly filled d shell, where ωB97X-D3(BJ) finds that lower. Those states were tested for stability only in that functional, from which the others start. The d⁰ molecules of Cr, Ru and Os were tested too, unless a doubt says otherwise, but are taken as open shells only where all four functionals prefer that by 8 kJ/mol or more, since exact exchange favours it. Other singlet molecules are restricted and untested. r²SCAN has no exact exchange, and usually puts barriers too low. Spin–orbit coupling is left out, but for the levels of free O, OH and halogen atoms, which are from separate first-order PBE0 runs in our DFT code.", "CCSD(T)": "On restricted Hartree–Fock orbitals with a frozen core, in def2-TZVPP, plus MP2's change on going to def2-QZVPP. It isn't extrapolated to a complete basis. Transition metals' outer s and p shells, and the d shells of Ga to Br and In to I, are correlated in these valence bases with no counterpoise correction, which overbinds their saddles and complexes (by up to 26 kJ/mol, or 39%, in a few tests in MP2).", "thermal_terms": "Ideal gases at 1 bar, of rigid rotors with unscaled harmonic vibrations, each in one conformer. The entropy of modes under about 100 cm⁻¹ is damped by Grimme's formula. All the methods share these terms.", "rates": "Transition-state theory from the free reactants over each saddle, with Eckart's tunnelling. That is in series with their meeting, as hard spheres 5 Å across, and with the products' parting, by detailed balance with such a meeting (or for a single product, with its falling apart at kT/h). They're forward rates, in the limit of high pressure, with any complex in a steady state. An error of 10 kJ/mol changes one eightfold at 300 °C. The shared entropies' error can be tenfold too, and isn't in the spread."}, "known_errors": ["Against measurements on small molecules, ωB97M-V missed three of our five marks. Its reaction enthalpies are off by 7 kJ/mol on average (8%) in 27 cases with no transition metal, which passed, and by 20 (24%) in 14 with one, which missed. Its 16 rates of abstraction are off threefold on average, which passed. Its 12 other rates are off twentyfold, and their changes between like cases by 106%, which missed. The worst are its only two of transition metals: Ti(NMe2)4 with NH3 is ten million times too slow, for no known reason, and Fe(CO)4 with H2, which changes spin, 20,000 times too fast. Its 20 activation energies are off by 7 kJ/mol (42%), which missed. In that order CCSD(T), which lacks that Ti case, is off by 6%, 16%, elevenfold, eightfold and 21%. Four more cases have no calculated rate. Nearly all the rates are of silanes and germanes, and none is of Mo, W, Ru, Rh or Ir, nor of an exchange between centres, a silylation, an addition to an oxo or a transfer of O.", "In 47 random cases with a rate, most of them small, a separate search from other random starts gave one over ten times higher in 1 (2%), by 300,000 times, and over ten times lower in 2.", "DFT refines only the potential's lowest saddle for a stage, unless that fails. "], "molecules": {"Al(C2H5)(NH2)2": {"spin": "singlet", "reacting_bonds": ["Al–C 1.95 Å, order 1.04"], "charges_e": ["Al +0.57"], "dipole_D": 0.53, "symmetry_number": 1}, "NH3": {"spin": "singlet", "reacting_bonds": ["H–N 1.01 Å, order 1.00"], "dipole_D": 1.7, "symmetry_number": 3}, "Al(NH2)3": {"spin": "singlet", "reacting_bonds": ["Al–N 1.77 Å, order 1.17"], "charges_e": ["Al +0.60"], "dipole_D": 0.0, "symmetry_number": 6}, "C2H6": {"spin": "singlet", "reacting_bonds": ["H–C 1.10 Å, order 0.98"], "dipole_D": 0.0, "symmetry_number": 6}}, "reaction_enthalpy_at_298_K_kJ_mol": {"ωB97M-V": -91.3, "PW6B95-D3(BJ)": -92.3, "PBE0-D3(BJ)": -87.4, "r²SCAN-D4": -93.7, "CCSD(T)": -93.1, "range": "6.3 kJ/mol, 7% of their mean size", "signs": "agree"}, "of_which_zero_point_kJ_mol": 1.2, "reaction_entropy_at_298_K_J_mol_K": -5.5, "ωB97M-V_reaction_free_energy_at_1_bar_kJ_mol": {"100 °C": -89.4, "200 °C": -89.1, "300 °C": -88.8, "400 °C": -88.5}, "paths": [{"whole_spin": "singlet", "tries": 208, "path": "The lowest found. A lower one may exist.", "stages": [{"saddle_between": "the reactants' complex and the products' complex, by descents on the potential, whose saddle is like this one", "imaginary_mode_cm-1": "1495i", "enthalpy_over_the_free_reactants_at_298_K_kJ_mol": {"ωB97M-V": 43.4, "PW6B95-D3(BJ)": 42.6, "PBE0-D3(BJ)": 29.7, "r²SCAN-D4": 23.1, "CCSD(T)": 46.0, "range": "22.9 kJ/mol, 62% of their mean size", "signs": "agree"}, "of_which_zero_point_kJ_mol": -3.8, "entropy_at_298_K_J_mol_K": -145.4, "parting": ["Al–C 2.17 Å, order 0.58", "H–N 1.31 Å, order 0.43"], "forming": ["Al–N 1.92 Å, order 0.68", "H–C 1.45 Å, order 0.39"], "other_bonds_between_the_two": ["Al–H 1.79 Å, order 0.17"], "charge_on_the_first_reactants_atoms_e": -0.05, "structure_Å": "Al 0.00 0.00 0.00; C -0.39 2.08 0.48; H -0.01 2.94 -0.10; H 0.42 1.88 1.21; C -1.68 2.43 1.23; H -2.00 1.59 1.86; H -1.56 3.32 1.88; H -2.50 2.65 0.53; N -0.73 -1.14 1.16; H -0.26 -1.51 1.97; H -1.69 -1.45 1.16; N 1.75 -0.09 -0.37; H 2.34 0.70 -0.55; H 2.27 -0.95 -0.46; N -1.19 0.37 -1.46; H -0.84 0.39 -2.41; H -0.90 1.39 -0.69; H -2.16 0.08 -1.47"}], "lowest_complexes_found": [{"what": "the reactants' complex", "enthalpy_over_the_free_reactants_at_298_K_kJ_mol": {"ωB97M-V": -77.2, "PW6B95-D3(BJ)": -75.2, "PBE0-D3(BJ)": -79.7, "r²SCAN-D4": -79.1, "range": "4.5 kJ/mol, 6% of their mean size", "signs": "agree"}, "entropy_at_298_K_J_mol_K": -125.0, "parting": ["Al–C 1.97 Å, order 1.00", "H–N 1.01 Å, order 0.96"], "forming": ["Al–N 2.08 Å, order 0.49", "H–C 3.08 Å, order 0.00"], "charge_on_the_first_reactants_atoms_e": -0.28}]}], "rates": {"°C": [100, 200, 300, 400], "log10_rate_constant_cm3_per_molecule_and_s": {"ωB97M-V": [-19.4, -18.2, -17.3, -16.6], "PW6B95-D3(BJ)": [-19.2, -18.1, -17.2, -16.5], "PBE0-D3(BJ)": [-17.5, -16.7, -16.0, -15.5], "r²SCAN-D4": [-16.6, -16.0, -15.4, -15.0], "CCSD(T)": [-19.7, -18.4, -17.5, -16.8], "range": [3.1, 2.4, 2.1, 1.8]}, "ωB97M-V_log10_chance_per_collision": [-10.1, -9.0, -8.1, -7.5], "ωB97M-V_limited_at_300_°C_by": "a saddle", "ωB97M-V_tunnelling_factor_at_the_highest_saddle": [5.2, 2.6, 1.9, 1.6]}, "run_times": ["search over shapes, conformers and spins, with the learned potential OrbMol-v2, 4 runs (4 to 14 atoms): 12 to 37 s each on 4 vCPUs (AMD EPYC, Intel Xeon).", "ωB97X-D3(BJ) relaxations and vibrations, and single points in four functionals, in PySCF, 2 runs (10 to 14 atoms): 119 to 271 s each on 8 vCPUs (AMD EPYC).", "ωB97X-D3(BJ) relaxations and vibrations, and single points in four functionals, in PySCF, 2 runs (4 to 8 atoms): 16 to 34 s each on 4 vCPUs (AMD EPYC).", "search for a reaction's path, with the learned potential OrbMol-v2, 2 runs (18 atoms): 241 to 513 s each on 16 vCPUs (AMD EPYC, Intel Xeon).", "ωB97X-D3(BJ) saddle search and vibrations, and single points in four functionals, in PySCF (18 atoms): 581 s on 8 vCPUs (AMD EPYC).", "ωB97X-D3(BJ) relaxation of a complex, its vibrations, and single points in four functionals, in PySCF (18 atoms): 897 s on 8 vCPUs (AMD EPYC).", "CCSD(T) in a triple-zeta basis, and MP2 in that and a quadruple-zeta one, in PySCF (18 atoms): 1,508 s on 16 vCPUs (AMD EPYC).", "CCSD(T) in a triple-zeta basis, and MP2 in that and a quadruple-zeta one, in PySCF, 2 runs (10 to 14 atoms): 206 to 499 s each on 8 vCPUs (AMD EPYC, Intel Xeon).", "CCSD(T) in a triple-zeta basis, and MP2 in that and a quadruple-zeta one, in PySCF, 2 runs (4 to 8 atoms): 8 to 32 s each on 4 vCPUs (AMD EPYC, Intel Xeon)."]}